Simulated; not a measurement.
{"series": "Adsorption of HfI4 on metals with adsorbed O", "what_changes": "the metal, with its usual cover of O", "about": "These values are gathered from the members' own records, and the series may have further members that aren't given here. A pair of members is compared in the methods that have both. The methods disagree on it if two put it in opposite orders, each by more than any stated margin, and it's otherwise too close to tell if one is within that margin. Signs are counted likewise. A percentage is null where the mean size is within the margin. Agreement between methods doesn't show that they're right.", "quantities": [{"quantity": "adsorption energy, in eV", "methods_and_checks": ["Plane-wave PAW DFT, with one adsorbate in a periodic slab's cell. A learned potential proposed the poses, r²SCAN+rVV10 relaxed the best, and the other functionals took its lowest structure, which they relaxed again on metals and left as it was elsewhere, so another form may be lower in them. Each value is for the lowest structure found in which the adsorbate stays whole, counted from the clean slab and the free adsorbate, and is negative for binding. A member that reacted in every start, or in effect in its lowest structure, is missing. Reactions weren't searched for and no barrier was calculated, so a member with no remark on a lower product may be only metastable too. Members can also differ in their cell, as each one's coverage shows, and unlike surfaces in their slab's thickness and in how fully they're ended."], "members": [{"member": "Mo(110), with half a layer of O in threefold hollows (2×1)", "note": "0.9 per nm²; Hf bonded to the surface's O at 2.01 Å; its class is unchecked against measurements", "r²SCAN+rVV10": -3.89, "rev-vdW-DF2": -3.45, "vdW-DF2": -2.17}, {"member": "Ru(0001), with a quarter layer of O in hcp hollows (2×2)", "note": "1.0 per nm²; Hf bonded to the surface's O at 1.92 Å, with 1 Hf–I bond much stretched, with 2 Ru–O bonds of the slab opened; its class is unchecked against measurements; its own record has a doubt", "r²SCAN+rVV10": -4.64, "rev-vdW-DF2": -4.2, "vdW-DF2": -2.42}, {"member": "W(110), with half a layer of O in threefold hollows (2×1)", "note": "0.9 per nm²; Hf bonded to the surface's O at 2.03 Å; its class is unchecked against measurements", "r²SCAN+rVV10": -3.46, "rev-vdW-DF2": -3.04, "vdW-DF2": -1.67}, {"member": "Ir(111), with a quarter layer of O in fcc hollows (2×2)", "note": "1.0 per nm²; Hf bonded to the surface's O at 1.86 Å, with 1 Hf–I bond much stretched, with 3 Ir–O bonds of the slab opened; the search also met a lower product of a reaction, at -5.13 eV in r²SCAN+rVV10; its class is unchecked against measurements; its own record has a doubt", "r²SCAN+rVV10": -4.48, "rev-vdW-DF2": -4.02}], "agreement": {"margin": 0.05, "all methods": {"on_each_member's_sign": {"agree": 4, "disagree": 0}, "on_each_pair's_order": {"agree": 6, "disagree": 0}}, "rev-vdW-DF2 against r²SCAN+rVV10": {"on_each_member's_sign": {"agree": 4, "disagree": 0}, "on_each_pair's_order": {"agree": 6, "disagree": 0}, "mean_difference": 0.44, "mean_absolute_difference_as_percent_of_the_mean_size": 10.7, "mean_absolute_difference_in_changes_between_members_as_percent_of_their_mean_size": 2.9}, "vdW-DF2 against r²SCAN+rVV10": {"on_each_member's_sign": {"agree": 3, "disagree": 0}, "on_each_pair's_order": {"agree": 3, "disagree": 0}, "mean_difference": 1.91, "mean_absolute_difference_as_percent_of_the_mean_size": 47.8, "mean_absolute_difference_in_changes_between_members_as_percent_of_their_mean_size": 42.4}}}]}